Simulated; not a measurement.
{"series": "Selective deposition: Ru(cymene)(chd) [(1,3-cyclohexadiene)(p-cymene)ruthenium] on a layer of each inhibitor on amorphous Si₃N₄ with 4.3 NH₂ and 4.3 NH per nm²", "what_changes": "the inhibitor", "about": "These values are gathered from the members' own records, and the series may have further members that aren't given here. A pair of members is compared in the methods that have both. The methods disagree on it if two put it in opposite orders, each by more than any stated margin, and it's otherwise too close to tell if one is within that margin. Signs are counted likewise. A percentage is null where the mean size is within the margin. Agreement between methods doesn't show that they're right.", "quantities": [{"quantity": "the whole precursor's adsorption energy on the full layer, in eV", "methods_and_checks": ["Plane-wave PAW DFT on slabs in the DFT code. Learned potentials proposed the structures, r²SCAN+rVV10 converged them, and any other method is a single point on those. Energies have no zero-point terms. Each member has the fastest of its searched reactions, by transition-state theory at 250 °C and 10 Pa, so the sort can change along the series. A product can fall back until its by-product leaves, or until a further step uses it up, which is assumed to take a second. An H atom that splits off an arriving molecule on a metal is assumed not to return. The layer is one packing in a small periodic cell, on an ideal slab, and a missing molecule repeats in every cell. A real layer has a range of gaps, and boundaries and dirt, and can spread aside to make room. A co-reactant can also change it, as by hydrolysing a silane's remaining ligands. So these numbers don't say whether a real film grows. No barrier in a layer has been checked against a measurement. Forty cases on layers were searched again, from another seed and with twice the effort. In r²SCAN+rVV10, 76 bound states moved by 0.06 eV on average (5% of the binding), and three were lower by 0.2 to 0.9 eV. 126 reactions' tops moved by 0.15 eV (13% of their mean distance from the gas's level): 12 were lower by 0.2 to 1.3 eV, and 14 higher by 0.2 to 1.0. So the fastest rate at 250 °C moved over a hundredfold on 17 of 75 faces. Both searches share their potentials and their rules for sites, and can miss the same path. These are calculated steps on ideal slabs, and no forecast of whether or where a film grows, even where the methods agree. A rule that we built on such steps called 22 of 50 published cases of selective deposition rightly (44%), where always saying “no selectivity” gets 25."], "members": [{"member": "AcOH [acetic acid]", "r²SCAN+rVV10": -0.95, "rev-vdW-DF2": -0.85, "optB88-vdW": -1.23, "HSE06-D3(BJ)": -0.98}, {"member": "Hacac [acetylacetone (enol)]", "r²SCAN+rVV10": -0.82, "rev-vdW-DF2": -0.76, "optB88-vdW": -1.13, "HSE06-D3(BJ)": -0.84}], "agreement": {"margin": 0.1, "all methods": {"on_each_member's_sign": {"agree": 2, "disagree": 0}, "on_each_pair's_order": {"agree": 0, "disagree": 0, "too_close_to_tell": 1}}, "rev-vdW-DF2 against r²SCAN+rVV10": {"on_each_member's_sign": {"agree": 2, "disagree": 0}, "on_each_pair's_order": {"agree": 0, "disagree": 0, "too_close_to_tell": 1}, "mean_difference": 0.08, "mean_absolute_difference_as_percent_of_the_mean_size": 9.0, "mean_absolute_difference_in_changes_between_members_as_percent_of_their_mean_size": 30.8}, "optB88-vdW against r²SCAN+rVV10": {"on_each_member's_sign": {"agree": 2, "disagree": 0}, "on_each_pair's_order": {"agree": 0, "disagree": 0, "too_close_to_tell": 1}, "mean_difference": -0.295, "mean_absolute_difference_as_percent_of_the_mean_size": 33.3, "mean_absolute_difference_in_changes_between_members_as_percent_of_their_mean_size": 23.1}, "HSE06-D3(BJ) against r²SCAN+rVV10": {"on_each_member's_sign": {"agree": 2, "disagree": 0}, "on_each_pair's_order": {"agree": 1, "disagree": 0}, "mean_difference": -0.025, "mean_absolute_difference_as_percent_of_the_mean_size": 2.8, "mean_absolute_difference_in_changes_between_members_as_percent_of_their_mean_size": 7.7}}}, {"quantity": "the whole precursor's adsorption energy on the layer with one molecule missing, in eV", "methods_and_checks": ["Plane-wave PAW DFT on slabs in the DFT code. Learned potentials proposed the structures, r²SCAN+rVV10 converged them, and any other method is a single point on those. Energies have no zero-point terms. Each member has the fastest of its searched reactions, by transition-state theory at 250 °C and 10 Pa, so the sort can change along the series. A product can fall back until its by-product leaves, or until a further step uses it up, which is assumed to take a second. An H atom that splits off an arriving molecule on a metal is assumed not to return. The layer is one packing in a small periodic cell, on an ideal slab, and a missing molecule repeats in every cell. A real layer has a range of gaps, and boundaries and dirt, and can spread aside to make room. A co-reactant can also change it, as by hydrolysing a silane's remaining ligands. So these numbers don't say whether a real film grows. No barrier in a layer has been checked against a measurement. Forty cases on layers were searched again, from another seed and with twice the effort. In r²SCAN+rVV10, 76 bound states moved by 0.06 eV on average (5% of the binding), and three were lower by 0.2 to 0.9 eV. 126 reactions' tops moved by 0.15 eV (13% of their mean distance from the gas's level): 12 were lower by 0.2 to 1.3 eV, and 14 higher by 0.2 to 1.0. So the fastest rate at 250 °C moved over a hundredfold on 17 of 75 faces. Both searches share their potentials and their rules for sites, and can miss the same path. These are calculated steps on ideal slabs, and no forecast of whether or where a film grows, even where the methods agree. A rule that we built on such steps called 22 of 50 published cases of selective deposition rightly (44%), where always saying “no selectivity” gets 25."], "members": [{"member": "AcOH [acetic acid]", "r²SCAN+rVV10": -1.07, "rev-vdW-DF2": -0.88, "optB88-vdW": -1.33, "HSE06-D3(BJ)": -1.04, "ωB97M-V": -1.27}, {"member": "Hacac [acetylacetone (enol)]", "r²SCAN+rVV10": -0.87, "rev-vdW-DF2": -0.74, "optB88-vdW": -1.16, "HSE06-D3(BJ)": -0.82}], "agreement": {"margin": 0.1, "all methods": {"on_each_member's_sign": {"agree": 2, "disagree": 0}, "on_each_pair's_order": {"agree": 1, "disagree": 0}}, "rev-vdW-DF2 against r²SCAN+rVV10": {"on_each_member's_sign": {"agree": 2, "disagree": 0}, "on_each_pair's_order": {"agree": 1, "disagree": 0}, "mean_difference": 0.16, "mean_absolute_difference_as_percent_of_the_mean_size": 16.5, "mean_absolute_difference_in_changes_between_members_as_percent_of_their_mean_size": 30.0}, "optB88-vdW against r²SCAN+rVV10": {"on_each_member's_sign": {"agree": 2, "disagree": 0}, "on_each_pair's_order": {"agree": 1, "disagree": 0}, "mean_difference": -0.275, "mean_absolute_difference_as_percent_of_the_mean_size": 28.4, "mean_absolute_difference_in_changes_between_members_as_percent_of_their_mean_size": 15.0}, "HSE06-D3(BJ) against r²SCAN+rVV10": {"on_each_member's_sign": {"agree": 2, "disagree": 0}, "on_each_pair's_order": {"agree": 1, "disagree": 0}, "mean_difference": 0.04, "mean_absolute_difference_as_percent_of_the_mean_size": 4.1, "mean_absolute_difference_in_changes_between_members_as_percent_of_their_mean_size": 10.0}}}, {"quantity": "the energy of the fastest reaction's top on the layer with one molecule missing, from the reactants, in eV", "methods_and_checks": ["Plane-wave PAW DFT on slabs in the DFT code. Learned potentials proposed the structures, r²SCAN+rVV10 converged them, and any other method is a single point on those. Energies have no zero-point terms. Each member has the fastest of its searched reactions, by transition-state theory at 250 °C and 10 Pa, so the sort can change along the series. A product can fall back until its by-product leaves, or until a further step uses it up, which is assumed to take a second. An H atom that splits off an arriving molecule on a metal is assumed not to return. The layer is one packing in a small periodic cell, on an ideal slab, and a missing molecule repeats in every cell. A real layer has a range of gaps, and boundaries and dirt, and can spread aside to make room. A co-reactant can also change it, as by hydrolysing a silane's remaining ligands. So these numbers don't say whether a real film grows. No barrier in a layer has been checked against a measurement. Forty cases on layers were searched again, from another seed and with twice the effort. In r²SCAN+rVV10, 76 bound states moved by 0.06 eV on average (5% of the binding), and three were lower by 0.2 to 0.9 eV. 126 reactions' tops moved by 0.15 eV (13% of their mean distance from the gas's level): 12 were lower by 0.2 to 1.3 eV, and 14 higher by 0.2 to 1.0. So the fastest rate at 250 °C moved over a hundredfold on 17 of 75 faces. Both searches share their potentials and their rules for sites, and can miss the same path. These are calculated steps on ideal slabs, and no forecast of whether or where a film grows, even where the methods agree. A rule that we built on such steps called 22 of 50 published cases of selective deposition rightly (44%), where always saying “no selectivity” gets 25."], "members": [{"member": "AcOH [acetic acid]", "note": "N–H* + Ru(cymene)(chd) → N–Ru(cymene)(chd·H)*.", "r²SCAN+rVV10": 1.25, "rev-vdW-DF2": 1.45, "optB88-vdW": 0.86, "HSE06-D3(BJ)": 1.5, "ωB97M-V": 1.4}, {"member": "Hacac [acetylacetone (enol)]", "note": "[C₅H₇O₂]* + Ru(cymene)(chd) → [C₅H₇O₂]Ru(cymene)* + chd, where the inhibitor's group is in square brackets. Its top is a constrained structure, and no saddle. Its products apart lie higher still.", "r²SCAN+rVV10": 1.85, "rev-vdW-DF2": 1.85, "optB88-vdW": 1.38, "HSE06-D3(BJ)": 2.11}], "agreement": {"margin": 0.1, "all methods": {"on_each_member's_sign": {"agree": 2, "disagree": 0}, "on_each_pair's_order": {"agree": 1, "disagree": 0}}, "rev-vdW-DF2 against r²SCAN+rVV10": {"on_each_member's_sign": {"agree": 2, "disagree": 0}, "on_each_pair's_order": {"agree": 1, "disagree": 0}, "mean_difference": 0.1, "mean_absolute_difference_as_percent_of_the_mean_size": 6.5, "mean_absolute_difference_in_changes_between_members_as_percent_of_their_mean_size": 33.3}, "optB88-vdW against r²SCAN+rVV10": {"on_each_member's_sign": {"agree": 2, "disagree": 0}, "on_each_pair's_order": {"agree": 1, "disagree": 0}, "mean_difference": -0.43, "mean_absolute_difference_as_percent_of_the_mean_size": 27.7, "mean_absolute_difference_in_changes_between_members_as_percent_of_their_mean_size": 13.3}, "HSE06-D3(BJ) against r²SCAN+rVV10": {"on_each_member's_sign": {"agree": 2, "disagree": 0}, "on_each_pair's_order": {"agree": 1, "disagree": 0}, "mean_difference": 0.255, "mean_absolute_difference_as_percent_of_the_mean_size": 16.5, "mean_absolute_difference_in_changes_between_members_as_percent_of_their_mean_size": 1.7}}}]}